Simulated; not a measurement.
{"material": "Fm-3m Cs₂ZrCl₆(110) on P-4m2 AlInAs₂(100) [zincblende (110)]", "family": "junctions of semiconductors and insulators", "design": {"substrate": "AlInAs2", "film": "Cs2ZrCl6", "fit": 1}, "method": "One abrupt interface between two stoichiometric slabs in vacuum, at 0 K, with the film strained to the substrate. Indices are on the axes of each space group's standard setting. Each crystal was relaxed beforehand in r²SCAN+rVV10 in VASP. The learned potential PET-MAD ranked its faces and endings, and with D3 chose the arrangement, and but for magnetic metals and some other magnets set the film's thinning and inner displacements and each slab's far face, which DFT holds as they are. r²SCAN+rVV10 in our DFT code (PAW, 480 eV, dipole correction) relaxed up to 6 Å on each side of the interface, and the same atoms of each slab alone, for up to three pairs of endings. The values are those of the pair with the highest work of separation less the cost of its two cuts, which is the potential's less what the bare slabs gain in DFT. Band edges are those of the unstrained bulk crystals in HSE06, plus any spin–orbit shift from r²SCAN in VASP, lined up by the atoms' potentials in each slab's middle, and followed to the interface along any field there.", "check_against_measurements": {"summary": "The valence offsets were compared with published measurements on 103 pairs, whatever face was measured, and the conduction offsets on 40, many of them derived from measured gaps. They were 0.91 and 0.93 eV off (root mean square). Half of the valence offsets were within 0.38 eV, but 19 missed by over 1 eV, and the worst by 3.9 eV. Sorted afterwards, those with a face that is said to be made neutral by a partly filled plane, or with a warning of a field, did no better than predicting no change, and those with a gap of over 6 eV were about 1.2 eV off. The work and the dipole are unchecked. About a fifth of the library was added after this comparison: most of its magnets, ordered alloys and semimetals, every crystal of over 24 atoms, and those with Pr, Nd or a noble gas.", "properties": {"valence offset": {"bar": "missed, with a mean error in a change of 0.92 eV, against a bar of 0.35 and 1.76 for predicting no change", "least_change_taken_as_resolved": "0.95 eV"}, "conduction offset": {"bar": "missed, with a mean error in a change of 0.70 eV, against a bar of 0.35 and 1.42 for predicting no change", "least_change_taken_as_resolved": "0.95 eV"}}}, "known_limit": "Our DFT code often warns that a k-mesh, which is shifted off Γ, lacks the crystal's symmetry. For 107 bulk crystals with that warning, the HSE06 gaps were within 0.1 eV of VASP's. Its effect on the slabs is untested.", "warnings": ["Under this face, AlInAs₂'s ordered cell has planes with unlike shares of In and Al, where a random alloy's are alike. So its bare levels and the values belong to this ordering and ending, and needn't be the alloy's.", "AlInAs₂ is a small ordered cell, which stands for a crystal whose mixed atoms are usually disordered. Its gap and band edges may differ from a random one's by a few tenths of an eV.", "Nothing tests how far the two crystals would react in time, or whether this interface could be grown. Other faces, endings or oxygen contents can give very different values."], "caution": "Some of these results are doubtful; see the notes after them.", "substrate": {"formula": "AlInAs2", "space_group": "P-4m2", "lattice_lengths_A": [4.14, 4.14, 5.898], "face": "(100)", "cells_in_the_ending": 1, "outer_planes_before_relaxing": "AlAs, InAs at 2.1 Å", "on_the_relaxed_bare_face": "each element's outermost atom lies at a depth of 0.0 Å for As, 0.8 Å for Al and 2.2 Å for In", "hse06_gap_eV": 1.4, "r2scan_rvv10_gap_without_spin_orbit_coupling_eV": 1.22, "spin_orbit_coupling_included": true, "bare_ionisation_energy_eV": 5.44, "bare_electron_affinity_eV": 4.05}, "film": {"formula": "Cs2ZrCl6", "space_group": "Fm-3m", "lattice_lengths_A": [10.317, 10.317, 10.317], "face": "(110)", "cells_in_the_ending": 1, "outer_planes_before_relaxing": "Cl₂, Cs₂ZrCl₂ at 1.7 Å (the cut goes through a plane of Cl₄, and leaves it partly filled, with Cl₂)", "on_the_relaxed_bare_face": "each element's outermost atom lies at a depth of 0.0 Å for Cl, 1.6 Å for Zr and 1.8 Å for Cs", "note": "The lattice lengths are the unstrained crystal's, and the bare levels the strained film's.", "hse06_gap_eV": 4.92, "r2scan_rvv10_gap_without_spin_orbit_coupling_eV": 4.04, "spin_orbit_coupling_included": true, "bare_ionisation_energy_eV": 8.17, "bare_electron_affinity_eV": 3.24}, "fit": "1 cell of Cs₂ZrCl₆(110) on 3 of AlInAs₂(100), with [1-10] along [011], in 73.3 Å² and 117 atoms; the film is strained by −1.0% and −1.7% in the plane and +1.2% along its normal", "values": {"valence_offset_eV": -3.71, "conduction_offset_eV": -0.19, "work_of_separation_J_per_m2": 0.14, "shortest_distance_across_A": 2.41, "interface_dipole_eV": -0.99, "alignment": "staggered (type II), with the lower conduction edge in Cs₂ZrCl₆ and the higher valence edge in AlInAs₂"}, "standard_errors": {"valence_offset_eV": 0.38, "conduction_offset_eV": 0.38, "interface_dipole_eV": 0.44, "shortest_distance_across_A": 0.53}, "definitions": {"valence_offset_eV": "The film's valence edge less the substrate's.", "conduction_offset_eV": "The film's conduction edge less the substrate's.", "work_of_separation_J_per_m2": "The energy to part the interface into two relaxed slabs, with the film still strained.", "shortest_distance_across_A": "The shortest distance between an atom of the substrate and one of the film.", "interface_dipole_eV": "How far joining raises the film's levels against the substrate's, from where a common vacuum level puts them.", "standard_errors": "Rough allowances for tied endings, a field in a slab, charge in r²SCAN's bands or a semimetal's gap on the k-mesh. They aren't statistical, and leave out the method's own error."}, "search": ["the learned potential PET-MAD, with D3's dispersion, relaxed 32 placings of 2 pairs of endings, and has a work of separation of 0.15 J/m² for this one", "AlInAs₂ ends, before relaxing and in one cell of its face, in AlAs, InAs at 2.1 Å", "Cs₂ZrCl₆ ends, before relaxing and in one cell of its face, in Cl₂, Cs₂ZrCl₂ at 1.7 Å (the cut goes through a plane of Cl₄, and leaves it partly filled, with Cl₂)", "AlInAs₂'s indices are on its ordered cell's axes, and its (100) is the (110) face of its parent zincblende"], "other_endings": ["in the same DFT with AlInAs₂ ending in InAs, AlAs at 2.1 Å, which ranks 0.01 J/m² behind: valence offset −2.95 eV, conduction offset +0.58 eV, dipole −0.11 eV and work of separation 0.13 J/m², with a bare ionisation energy of 5.33 eV for AlInAs₂ and Cl–As nearest across (its joined cell's furthest atom, of In, moved 0.64 Å)", "another pair of endings ties with the first, in this ranking or in the potential's alone, so its values could have come first"], "bonding": "shortest distance across 2.41 Å (Cl–Al, the film's atom first); contacts within 1.17 times their covalent radii and 0.7 Å of both atoms' shortest: Cl–Al 1.4 per nm² at 2.41 Å, Cs–As 2.7 per nm² at 3.87–3.94 Å", "structure": {"cell_A": [[4.14, 5.898, 0.0], [-8.28, 5.898, 0.0], [0.0, 0.0, 57.6]], "symbols": "In As Al As In As Al As In As Al As In As Al As In As Al As In As Al As In As Al As In As Al As In As Al As In As Al As In As Al As In As Al As In As Al As In As Al As In As Al As In As Al As In As Al As In As Al As Cl Cl Cs Cs Zr Cl Cl Cl Cl Cl Cl Cs Cs Zr Cl Cl Cl Cl Cl Cl Cs Cs Zr Cl Cl Cl Cl Cl Cl Cs Cs Zr Cl Cl Cl Cl Cl Cl Cs Cs Zr Cl Cl Cl Cl", "substrate_atoms": 72, "positions_from_the_learned_potential_A": [[-4.14, 5.46, 7.54], [-2.07, 9.97, 6.89], [-2.07, 8.85, 9.07], [-4.14, 7.5, 9.13], [-4.14, 5.88, 11.23], [-2.07, 10.16, 11.19], [-2.07, 8.85, 13.27], [-4.14, 7.5, 13.27], [-4.14, 5.9, 15.34], [-2.07, 10.2, 15.34], [-2.07, 8.85, 17.41], [-4.14, 7.5, 17.41], [-4.14, 5.9, 19.48], [-2.07, 10.2, 19.48], [-2.07, 8.85, 21.55], [-4.14, 7.5, 21.55], [-4.14, 5.9, 23.62], [-2.07, 10.2, 23.62], [-2.08, 8.83, 25.67], [-4.16, 7.49, 25.69], [-4.19, 5.93, 27.81], [-2.11, 10.22, 27.71], [-2.11, 8.42, 29.34], [-4.1, 7.22, 30.05], [-4.14, 11.36, 7.54], [2.07, 4.08, 6.89], [-6.21, 8.85, 9.07], [0.0, 1.6, 9.13], [-4.14, 11.78, 11.23], [2.07, 4.27, 11.19], [2.07, 2.95, 13.27], [0.0, 1.6, 13.27], [0.0, 0.0, 15.34], [2.07, 4.3, 15.34], [2.07, 2.95, 17.41], [0.0, 1.6, 17.41], [0.0, 0.0, 19.48], [2.07, 4.3, 19.48], [2.07, 2.95, 21.55], [0.0, 1.6, 21.55], [0.0, 0.0, 23.62], [2.07, 4.3, 23.62], [2.06, 2.96, 25.71], [0.0, 1.57, 25.71], [-0.04, 0.05, 27.89], [2.09, 4.26, 27.82], [-6.15, 8.59, 29.73], [-0.09, 1.56, 30.04], [-0.0, 5.46, 7.54], [-2.07, 4.08, 6.89], [-2.07, 2.95, 9.07], [0.0, 7.5, 9.13], [0.0, 5.88, 11.23], [-2.07, 4.27, 11.19], [-2.07, 2.95, 13.27], [0.0, 7.5, 13.27], [-0.0, 5.9, 15.34], [-2.07, 4.3, 15.34], [-2.07, 2.95, 17.41], [0.0, 7.5, 17.41], [-0.0, 5.9, 19.48], [-2.07, 4.3, 19.48], [-2.07, 2.95, 21.55], [0.0, 7.5, 21.55], [-0.0, 5.9, 23.62], [-2.07, 4.3, 23.62], [-2.07, 2.92, 25.64], [-0.0, 7.47, 25.74], [0.04, 5.89, 27.9], [-2.09, 4.37, 27.62], [-2.11, 2.64, 29.27], [0.0, 7.44, 30.09], [-6.51, 6.98, 50.71], [-4.45, 9.91, 50.71], [-5.55, 4.09, 48.88], [-1.27, 1.01, 48.87], [-5.48, 8.45, 49.06], [0.77, 3.97, 48.98], [-3.46, 7.02, 48.98], [-4.5, 9.84, 47.22], [-6.47, 7.04, 47.23], [-0.27, 7.04, 47.03], [-2.41, 3.96, 47.02], [0.77, 4.01, 45.28], [-3.45, 7.0, 45.28], [-3.42, 2.55, 45.25], [-5.43, 3.98, 45.25], [-1.41, 1.12, 45.24], [-2.4, 3.97, 43.5], [-0.28, 7.03, 43.5], [-6.49, 7.03, 43.33], [-4.48, 9.87, 43.33], [-5.47, 4.02, 41.57], [-1.36, 1.08, 41.57], [-5.49, 8.45, 41.57], [0.78, 3.97, 41.57], [-3.48, 7.02, 41.57], [-4.47, 9.87, 39.81], [-6.49, 7.03, 39.81], [-0.28, 7.03, 39.64], [-2.41, 3.97, 39.64], [0.75, 4.06, 37.88], [-3.41, 6.98, 37.98], [-3.41, 2.55, 37.89], [-5.47, 3.95, 37.92], [-1.4, 1.16, 37.81], [-2.53, 4.04, 36.13], [-0.31, 7.04, 36.11], [-6.31, 7.19, 36.11], [-4.8, 10.28, 35.23], [-5.54, 4.03, 34.47], [2.14, 6.98, 33.41], [-5.88, 8.39, 34.05], [0.26, 3.68, 34.21], [-3.66, 7.38, 33.82], [2.52, 3.87, 31.73], [-6.82, 6.55, 32.79]], "relaxed_positions_A": [[-4.14, 5.46, 7.54], [-2.07, 9.97, 6.89], [-2.07, 8.85, 9.07], [-4.14, 7.5, 9.13], [-4.14, 5.88, 11.23], [-2.07, 10.16, 11.19], [-2.07, 8.85, 13.27], [-4.14, 7.5, 13.27], [-4.14, 5.9, 15.34], [-2.07, 10.2, 15.34], [-2.07, 8.85, 17.41], [-4.14, 7.5, 17.41], [-4.14, 5.9, 19.48], [-2.07, 10.2, 19.48], [-2.07, 8.85, 21.55], [-4.14, 7.5, 21.55], [-4.14, 5.9, 23.62], [-2.07, 10.2, 23.62], [-2.07, 8.83, 25.67], [-4.15, 7.49, 25.7], [-4.16, 5.93, 27.83], [-2.1, 10.22, 27.72], [-2.1, 8.41, 29.35], [-4.08, 7.22, 30.08], [-4.14, 11.36, 7.54], [2.07, 4.08, 6.89], [-6.21, 8.85, 9.07], [0.0, 1.6, 9.13], [-4.14, 11.78, 11.23], [2.07, 4.27, 11.19], [2.07, 2.95, 13.27], [0.0, 1.6, 13.27], [0.0, 0.0, 15.34], [2.07, 4.3, 15.34], [2.07, 2.95, 17.41], [0.0, 1.6, 17.41], [0.0, 0.0, 19.48], [2.07, 4.3, 19.48], [2.07, 2.95, 21.55], [0.0, 1.6, 21.55], [0.0, 0.0, 23.62], [2.07, 4.3, 23.62], [2.06, 2.96, 25.7], [0.01, 1.57, 25.73], [-0.03, 0.05, 27.9], [2.1, 4.27, 27.82], [-6.14, 8.56, 29.71], [-0.07, 1.54, 30.07], [-0.0, 5.46, 7.54], [-2.07, 4.08, 6.89], [-2.07, 2.95, 9.07], [0.0, 7.5, 9.13], [0.0, 5.88, 11.23], [-2.07, 4.27, 11.19], [-2.07, 2.95, 13.27], [0.0, 7.5, 13.27], [0.0, 5.9, 15.34], [-2.07, 4.3, 15.34], [-2.07, 2.95, 17.41], [0.0, 7.5, 17.41], [0.0, 5.9, 19.48], [-2.07, 4.3, 19.48], [-2.07, 2.95, 21.55], [0.0, 7.5, 21.55], [0.0, 5.9, 23.62], [-2.07, 4.3, 23.62], [-2.06, 2.92, 25.64], [0.01, 7.46, 25.75], [0.05, 5.9, 27.92], [-2.07, 4.37, 27.63], [-2.09, 2.62, 29.28], [0.02, 7.43, 30.13], [-6.55, 7.01, 50.66], [-4.49, 9.93, 50.65], [-5.59, 4.12, 48.82], [-1.31, 1.03, 48.81], [-5.52, 8.47, 49.0], [0.74, 4.0, 48.93], [-3.5, 7.04, 48.92], [-4.54, 9.87, 47.17], [-6.51, 7.07, 47.17], [-0.31, 7.06, 46.97], [-2.45, 3.99, 46.97], [0.73, 4.03, 45.23], [-3.49, 7.02, 45.23], [-3.45, 2.58, 45.19], [-5.46, 4.01, 45.19], [-1.44, 1.15, 45.19], [-2.44, 3.99, 43.44], [-0.32, 7.06, 43.45], [-6.53, 7.05, 43.27], [-4.51, 9.9, 43.27], [-5.51, 4.05, 41.51], [-1.4, 1.1, 41.51], [-5.52, 8.48, 41.51], [0.75, 4.0, 41.51], [-3.51, 7.05, 41.51], [-4.51, 9.89, 39.75], [-6.53, 7.06, 39.75], [-0.32, 7.05, 39.58], [-2.44, 4.0, 39.58], [0.72, 4.07, 37.8], [-3.46, 7.02, 37.85], [-3.43, 2.57, 37.83], [-5.49, 3.98, 37.86], [-1.43, 1.17, 37.8], [-2.54, 4.06, 36.08], [-0.33, 7.04, 36.07], [-6.39, 7.17, 36.08], [-4.77, 10.24, 35.27], [-5.53, 4.0, 34.32], [2.16, 6.96, 33.4], [-5.88, 8.39, 34.03], [0.28, 3.71, 34.22], [-3.65, 7.33, 33.9], [2.57, 3.86, 31.77], [-6.83, 6.56, 32.78]], "largest_force_eV_per_A": 0.078}, "notes_on_the_results": {"warnings": ["Cs₂ZrCl₆'s bare levels, and so the dipole, are those of its partly filled plane, and may be far from a real surface's. So may the line-up, where the crystals hardly bond.", "The joined cell has rearranged, moving an atom of Cl in Cs₂ZrCl₆ by 1.4 Å, and another search could end elsewhere."]}, "run_times": ["structure search with the learned potential PET-MAD and D3 (117 atoms): 234 s on 16 vCPUs (AMD EPYC).", "r²SCAN+rVV10 potentials and edges of a bulk crystal in our DFT code, 2 runs (4 to 9 atoms): 4 to 8 s each on 16 vCPUs (AMD EPYC).", "HSE06 band edges of a bulk crystal in our DFT code, 2 runs (4 to 9 atoms): 7 to 10 s each on 16 vCPUs (AMD EPYC).", "r²SCAN+rVV10 relaxation of a slab in our DFT code, 5 runs (45 to 117 atoms): 25 to 246 s each on 16 vCPUs (AMD EPYC).", "r²SCAN+rVV10 single point of a slab in our DFT code, 5 runs (45 to 117 atoms): 33 to 156 s each on 16 vCPUs (AMD EPYC)."]}